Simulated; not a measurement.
{"formula": "HfNi4", "space_group": "P4/mmm", "property": "magnetocrystalline anisotropy and orbital moments", "method": {"name": "r²SCAN with spin–orbit coupling, in the projected form, by second variation, summed by tetrahedra, without the spins' canting", "program": "dft", "known_error": "On 20 ferromagnetic metals in our tests, given their measured structures and orders, it had the measured easy direction for 16 and the anisotropy constant within a factor of two for 10, but another order can reverse its sign. r²SCAN has no unique form for spins that can tilt. On 60 random magnets with small cells, in the DFT code but with smearing, older PAW data and coarser k-meshes, the spin–orbit part in its multicollinear form, which we trust less, differed from the projected form's by a median of 21%, and had the other sign for 6."}, "notes": ["These values belong to the calculated collinear order, which may well not be the real one, and another order would have others.", "With so heavy an element, second variation can be a third off a self-consistent result.", "The anisotropy is for 0 K, and includes the dipolar energy. We haven't tested the orbital moments against measurements.", "An element's sites are numbered as they come in the structure.", "The remaining notes are on the crystal's structure and ground state.", "r²SCAN can give a metal moments that are too large, or that the real one lacks, and can choose the wrong order."], "caution": "The crystal's structure or ground state is in some doubt; see the notes after the results.", "structure": {"cell": {"a": 3.668, "c": 18.139}, "sites": [["Hf", "2g", 0, 0, 0.1911], ["Hf", "2g", 0, 0, 0.3973], ["Ni", "1a", 0, 0, 0], ["Ni", "1c", 0.5, 0.5, 0], ["Ni", "2e", 0, 0.5, 0.5], ["Ni", "2h", 0.5, 0.5, 0.1945], ["Ni", "2h", 0.5, 0.5, 0.3983], ["Ni", "4i", 0, 0.5, 0.0899], ["Ni", "4i", 0, 0.5, 0.2957]], "relaxed_in": "r²SCAN", "starting_structure": "a guess, made by putting other elements into another crystal's structure, and relaxing or resizing it with learned potentials"}, "values": {"anisotropy_constant_MJ_per_m3": 0.47, "anisotropy_energy_meV_per_magnetic_atom": 0.35, "easy_axis": "c", "direction_is_clear_of_the_k_point_error": true, "spin_magnetisation_T": 0.14, "orbital_moments_μB": {"spins along c": {"Hf1": -0.002, "Ni1": 0.092, "Ni2": 0.057, "Ni6": 0.036}, "spins along a": {"Hf1": -0.002, "Ni1": 0.09, "Ni2": 0.06, "Ni6": 0.026}}}, "ground_state": {"method": "r²SCAN", "program": "dft", "energy_above_hull_meV_per_atom": 45, "magnetic_order": "ferromagnetic", "kind_of_order_is_decided_in_this_method": false}, "notes_on_the_results": {"notes": ["Spin–orbit coupling is added to the collinear state by second variation. In r²SCAN the spin moments within atomic spheres are Hf1 −0.03, Ni1 1.00, Ni2 0.81, Ni6 0.42 μB. The magnetic atoms are taken to be those of Ni1 and Ni2.", "The easy axis is c. Spins at right angles to it, along a, cost 0.355 meV per magnetic atom more, so K = 0.47 MJ/m³, to within about 0.08 from the k-points and how they are summed.", "In meV per magnetic atom, the energy along a less that along c is made of +0.257 from spin–orbit coupling in second variation with smearing, +0.118 from removing the smearing and −0.020 from the dipolar fields between the atoms (without a sample's shape). Half the change in each element's spin–orbit energy is Hf +0.005, Ni +0.197. That splits what two elements cause together equally between them, and would add up to the first part if second order were exact.", "Orbital moments are means over a site's atoms, projected on orthogonalised (Löwdin) atomic orbitals, in second variation, and positive where parallel to the atom's spin.", "The anisotropy field 2|K|/M would be 8.1 T and the hardness 5.31, but no field, magnetic hardness or energy product is given as a value where μ₀M is under 0.2 T.", "The dipolar part is summed over the spin density of the run without spin–orbit coupling. It leaves out each atom's field on itself, taking an atom to be all the points that lie nearest to it.", "In its projected form, r²SCAN sees the spin density only along the direction that is being tested, so a tilt of the spins away from that direction has no exchange field. Symmetry lets the spins cant when they lie along some of these directions. The projected form leaves out the energy of that canting, which can exceed the whole anisotropy, and reverse its sign.", "By the DFT code's own check, the state without spin–orbit coupling may be unstable. No lower one was sought, and it could have another anisotropy.", "The finest k-mesh has 4,374 points. The directions' energies are summed on it by tetrahedra, which have no smearing but converge more slowly with the k-mesh. The density, the spin and orbital moments and the elements' shares have a Gaussian smearing of 0.1 eV. The PAW data and the cutoff, of 528 eV, are the defaults of the DFT code.", "The remaining notes are on the crystal's structure and ground state.", "The magnetic order is undecided, since the lowest states are too close to rank with confidence."]}, "run_times": {"this_property": ["r²SCAN single point (20 atoms, 162 k-points, spin-polarised): 35 s on 8 vCPUs (Intel Xeon).", "NumPy and SciPy, dipolar sum over the spin density: 8 s on 8 vCPUs (Intel Xeon).", "r²SCAN single point with force-theorem magnetic anisotropy, continued from the converged state, 3 runs (20 atoms, 162 k-points, spin-polarised): from 2.0 min to 18 min (4,374-point k-mesh for the non-self-consistent bands) on 8 vCPUs (Intel Xeon), summing to 26 min.", "Together these used 3.5 vCPU-hours."]}}